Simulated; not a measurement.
{"series": "A free film of wurtzite (P6₃mc) ZnO with (0001) faces, 6 layers of cations thick, in a 2×2 cell, at its crystal's own lattice, with n × (OH⁻ added on the polarisation's positive face and H⁺ added on its negative one) in the cell", "what_changes": "the number n", "about": "These values are gathered from the members' own records, and the series may have further members that aren't given here. A pair of members is compared in the methods that have both. The methods disagree on it if two put it in opposite orders, each by more than any stated margin, and it's otherwise too close to tell if one is within that margin. Signs are counted likewise. A percentage is null where the mean size is within the margin. Agreement between methods doesn't show that they're right.", "quantities": [{"quantity": "the film's energy over the compound's usual crystal, against free H2O at 0 K, in meV per cation", "methods_and_checks": ["Single points, in VASP unless another code is named, on r²SCAN+rVV10 structures that the learned potential PET-MAD searched, at 0 K with static nuclei. One-shot HSE06 is HSE06's energy and levels on r²SCAN+rVV10's orbitals, without self-consistency. It hasn't been checked against measurements. A search with twice the effort, from another seed, found a lower form, by over 0.02 J/m², in 3 of 34 films with an ending or moved ions that keep their phase. The largest gain was 0.09 J/m², or 8% of their mean surface energy. The records give the forms so found, but a film with no such start may have missed as much."], "members": [{"member": "n = 1", "note": "Its faces have over 11 μC/cm² of uncancelled charge. The gap of the film is closed in r²SCAN+rVV10, so electrons may have moved between its faces or into empty states. Its k-mesh is then too coarse, so its energies and the vacuum's step are unsure, and no band edge is given. The bare film that its change counts from is only metastable, 0.14 J/m² over one that has left the phase, in r²SCAN+rVV10.", "r²SCAN+rVV10": 223.1, "r²SCAN": 197.8, "PBEsol": 176.8, "LDA": 179.3}, {"member": "n = 2", "note": "The bare film that its change counts from is only metastable, 0.14 J/m² over one that has left the phase, in r²SCAN+rVV10.", "r²SCAN+rVV10": 115.6, "r²SCAN": 92.2, "PBEsol": 86.9, "LDA": 92.3, "one-shot HSE06": 83.6}, {"member": "n = 3", "note": "Its faces have over 11 μC/cm² of uncancelled charge. The gap of the film is closed in r²SCAN+rVV10, so electrons may have moved between its faces or into empty states. Its k-mesh is then too coarse, so its energies and the vacuum's step are unsure, and no band edge is given. The bare film that its change counts from is only metastable, 0.14 J/m² over one that has left the phase, in r²SCAN+rVV10.", "r²SCAN+rVV10": 169.9, "r²SCAN": 152.5, "PBEsol": 140.9, "LDA": 141.4}, {"member": "n = 4", "note": "Its faces have over 11 μC/cm² of uncancelled charge. The gap of the film is closed in r²SCAN+rVV10, so electrons may have moved between its faces or into empty states. Its k-mesh is then too coarse, so its energies and the vacuum's step are unsure, and no band edge is given. A triplet of the film lies 0.17 eV lower in r²SCAN+rVV10. The values are those without spin. The bare film that its change counts from is only metastable, 0.14 J/m² over one that has left the phase, in r²SCAN+rVV10. Some of its molecules are on no cation, and its levels depend on how those are turned, so they aren't compared.", "r²SCAN+rVV10": 232.0, "r²SCAN": 220.3, "PBEsol": 202.3, "LDA": 195.3}], "agreement": {"margin": 3.0, "all methods": {"on_each_member's_sign": {"agree": 4, "disagree": 0}, "on_each_pair's_order": {"agree": 6, "disagree": 0}}, "r²SCAN against r²SCAN+rVV10": {"on_each_member's_sign": {"agree": 4, "disagree": 0}, "on_each_pair's_order": {"agree": 6, "disagree": 0}, "mean_difference": -19.4, "mean_absolute_difference_as_percent_of_the_mean_size": 10.5, "mean_absolute_difference_in_changes_between_members_as_percent_of_their_mean_size": 11.6}, "PBEsol against r²SCAN+rVV10": {"on_each_member's_sign": {"agree": 4, "disagree": 0}, "on_each_pair's_order": {"agree": 6, "disagree": 0}, "mean_difference": -33.4, "mean_absolute_difference_as_percent_of_the_mean_size": 18.1, "mean_absolute_difference_in_changes_between_members_as_percent_of_their_mean_size": 13.3}, "LDA against r²SCAN+rVV10": {"on_each_member's_sign": {"agree": 4, "disagree": 0}, "on_each_pair's_order": {"agree": 6, "disagree": 0}, "mean_difference": -33.1, "mean_absolute_difference_as_percent_of_the_mean_size": 17.9, "mean_absolute_difference_in_changes_between_members_as_percent_of_their_mean_size": 17.3}}}, {"quantity": "the energy of the change from the bare film, against free H2O at 0 K, in eV for each pair of charges", "methods_and_checks": ["Single points, in VASP unless another code is named, on r²SCAN+rVV10 structures that the learned potential PET-MAD searched, at 0 K with static nuclei. One-shot HSE06 is HSE06's energy and levels on r²SCAN+rVV10's orbitals, without self-consistency. It hasn't been checked against measurements. A search with twice the effort, from another seed, found a lower form, by over 0.02 J/m², in 3 of 34 films with an ending or moved ions that keep their phase. The largest gain was 0.09 J/m², or 8% of their mean surface energy. The records give the forms so found, but a film with no such start may have missed as much."], "members": [{"member": "n = 1", "note": "Its faces have over 11 μC/cm² of uncancelled charge. The gap of the film is closed in r²SCAN+rVV10, so electrons may have moved between its faces or into empty states. Its k-mesh is then too coarse, so its energies and the vacuum's step are unsure, and no band edge is given. The bare film that its change counts from is only metastable, 0.14 J/m² over one that has left the phase, in r²SCAN+rVV10.", "r²SCAN+rVV10": -3.634, "r²SCAN": -3.607, "PBEsol": -3.23, "LDA": -3.202}, {"member": "n = 2", "note": "The bare film that its change counts from is only metastable, 0.14 J/m² over one that has left the phase, in r²SCAN+rVV10.", "r²SCAN+rVV10": -3.107, "r²SCAN": -3.07, "PBEsol": -2.694, "LDA": -2.645}, {"member": "n = 3", "note": "Its faces have over 11 μC/cm² of uncancelled charge. The gap of the film is closed in r²SCAN+rVV10, so electrons may have moved between its faces or into empty states. Its k-mesh is then too coarse, so its energies and the vacuum's step are unsure, and no band edge is given. The bare film that its change counts from is only metastable, 0.14 J/m² over one that has left the phase, in r²SCAN+rVV10.", "r²SCAN+rVV10": -1.637, "r²SCAN": -1.565, "PBEsol": -1.364, "LDA": -1.37}, {"member": "n = 4", "note": "Its faces have over 11 μC/cm² of uncancelled charge. The gap of the film is closed in r²SCAN+rVV10, so electrons may have moved between its faces or into empty states. Its k-mesh is then too coarse, so its energies and the vacuum's step are unsure, and no band edge is given. A triplet of the film lies 0.17 eV lower in r²SCAN+rVV10. The values are those without spin. The bare film that its change counts from is only metastable, 0.14 J/m² over one that has left the phase, in r²SCAN+rVV10. Some of its molecules are on no cation, and its levels depend on how those are turned, so they aren't compared.", "r²SCAN+rVV10": -0.855, "r²SCAN": -0.767, "PBEsol": -0.654, "LDA": -0.704}], "agreement": {"margin": 0.03, "all methods": {"on_each_member's_sign": {"agree": 4, "disagree": 0}, "on_each_pair's_order": {"agree": 6, "disagree": 0}}, "r²SCAN against r²SCAN+rVV10": {"on_each_member's_sign": {"agree": 4, "disagree": 0}, "on_each_pair's_order": {"agree": 6, "disagree": 0}, "mean_difference": 0.056, "mean_absolute_difference_as_percent_of_the_mean_size": 2.4, "mean_absolute_difference_in_changes_between_members_as_percent_of_their_mean_size": 2.2}, "PBEsol against r²SCAN+rVV10": {"on_each_member's_sign": {"agree": 4, "disagree": 0}, "on_each_pair's_order": {"agree": 6, "disagree": 0}, "mean_difference": 0.323, "mean_absolute_difference_as_percent_of_the_mean_size": 14.0, "mean_absolute_difference_in_changes_between_members_as_percent_of_their_mean_size": 7.8}, "LDA against r²SCAN+rVV10": {"on_each_member's_sign": {"agree": 4, "disagree": 0}, "on_each_pair's_order": {"agree": 6, "disagree": 0}, "mean_difference": 0.328, "mean_absolute_difference_as_percent_of_the_mean_size": 14.2, "mean_absolute_difference_in_changes_between_members_as_percent_of_their_mean_size": 11.2}}}, {"quantity": "the vacuum's level beside the polarisation's negative face, over that beside its positive one, in eV", "methods_and_checks": ["Single points, in VASP unless another code is named, on r²SCAN+rVV10 structures that the learned potential PET-MAD searched, at 0 K with static nuclei. One-shot HSE06 is HSE06's energy and levels on r²SCAN+rVV10's orbitals, without self-consistency. It hasn't been checked against measurements. A search with twice the effort, from another seed, found a lower form, by over 0.02 J/m², in 3 of 34 films with an ending or moved ions that keep their phase. The largest gain was 0.09 J/m², or 8% of their mean surface energy. The records give the forms so found, but a film with no such start may have missed as much. With hydrogen on the faces, the levels depend on which of several nearly tied arrangements is lowest. In 33 of our first 94 watered films with several forms, those within 0.1 eV of each other differed by over 0.5 eV in the vacuum's step, and by up to 1.9 eV, or 30% of an ionisation energy."], "members": [{"member": "n = 1", "note": "Its faces have over 11 μC/cm² of uncancelled charge. The gap of the film is closed in r²SCAN+rVV10, so electrons may have moved between its faces or into empty states. Its k-mesh is then too coarse, so its energies and the vacuum's step are unsure, and no band edge is given. The bare film that its change counts from is only metastable, 0.14 J/m² over one that has left the phase, in r²SCAN+rVV10.", "r²SCAN+rVV10": 3.75, "r²SCAN": 3.84, "PBEsol": 3.48, "LDA": 3.49}, {"member": "n = 2", "note": "The bare film that its change counts from is only metastable, 0.14 J/m² over one that has left the phase, in r²SCAN+rVV10.", "r²SCAN+rVV10": 0.53, "r²SCAN": 0.53, "PBEsol": 0.44, "LDA": 0.48}, {"member": "n = 3", "note": "Its faces have over 11 μC/cm² of uncancelled charge. The gap of the film is closed in r²SCAN+rVV10, so electrons may have moved between its faces or into empty states. Its k-mesh is then too coarse, so its energies and the vacuum's step are unsure, and no band edge is given. The bare film that its change counts from is only metastable, 0.14 J/m² over one that has left the phase, in r²SCAN+rVV10.", "r²SCAN+rVV10": -2.04, "r²SCAN": -2.24, "PBEsol": -2.07, "LDA": -1.91}], "agreement": {"margin": 0.05, "all methods": {"on_each_member's_sign": {"agree": 3, "disagree": 0}, "on_each_pair's_order": {"agree": 3, "disagree": 0}}, "r²SCAN against r²SCAN+rVV10": {"on_each_member's_sign": {"agree": 3, "disagree": 0}, "on_each_pair's_order": {"agree": 3, "disagree": 0}, "mean_difference": -0.0367, "mean_absolute_difference_as_percent_of_the_mean_size": 4.6, "mean_absolute_difference_in_changes_between_members_as_percent_of_their_mean_size": 5.0}, "PBEsol against r²SCAN+rVV10": {"on_each_member's_sign": {"agree": 3, "disagree": 0}, "on_each_pair's_order": {"agree": 3, "disagree": 0}, "mean_difference": -0.13, "mean_absolute_difference_as_percent_of_the_mean_size": 6.2, "mean_absolute_difference_in_changes_between_members_as_percent_of_their_mean_size": 4.1}, "LDA against r²SCAN+rVV10": {"on_each_member's_sign": {"agree": 3, "disagree": 0}, "on_each_pair's_order": {"agree": 3, "disagree": 0}, "mean_difference": -0.06, "mean_absolute_difference_as_percent_of_the_mean_size": 7.0, "mean_absolute_difference_in_changes_between_members_as_percent_of_their_mean_size": 6.7}}}, {"quantity": "the polar shift in the film's middle, as a percentage of the crystal's", "methods_and_checks": ["Single points, in VASP unless another code is named, on r²SCAN+rVV10 structures that the learned potential PET-MAD searched, at 0 K with static nuclei. One-shot HSE06 is HSE06's energy and levels on r²SCAN+rVV10's orbitals, without self-consistency. It hasn't been checked against measurements. A search with twice the effort, from another seed, found a lower form, by over 0.02 J/m², in 3 of 34 films with an ending or moved ions that keep their phase. The largest gain was 0.09 J/m², or 8% of their mean surface energy. The records give the forms so found, but a film with no such start may have missed as much. With hydrogen on the faces, the levels depend on which of several nearly tied arrangements is lowest. In 33 of our first 94 watered films with several forms, those within 0.1 eV of each other differed by over 0.5 eV in the vacuum's step, and by up to 1.9 eV, or 30% of an ionisation energy."], "members": [{"member": "n = 1", "note": "Its faces have over 11 μC/cm² of uncancelled charge. The gap of the film is closed in r²SCAN+rVV10, so electrons may have moved between its faces or into empty states. Its k-mesh is then too coarse, so its energies and the vacuum's step are unsure, and no band edge is given. The bare film that its change counts from is only metastable, 0.14 J/m² over one that has left the phase, in r²SCAN+rVV10.", "r²SCAN+rVV10": 76.0}, {"member": "n = 2", "note": "The bare film that its change counts from is only metastable, 0.14 J/m² over one that has left the phase, in r²SCAN+rVV10.", "r²SCAN+rVV10": 103.0}, {"member": "n = 3", "note": "Its faces have over 11 μC/cm² of uncancelled charge. The gap of the film is closed in r²SCAN+rVV10, so electrons may have moved between its faces or into empty states. Its k-mesh is then too coarse, so its energies and the vacuum's step are unsure, and no band edge is given. The bare film that its change counts from is only metastable, 0.14 J/m² over one that has left the phase, in r²SCAN+rVV10.", "r²SCAN+rVV10": 117.0}, {"member": "n = 4", "note": "Its faces have over 11 μC/cm² of uncancelled charge. The gap of the film is closed in r²SCAN+rVV10, so electrons may have moved between its faces or into empty states. Its k-mesh is then too coarse, so its energies and the vacuum's step are unsure, and no band edge is given. A triplet of the film lies 0.17 eV lower in r²SCAN+rVV10. The values are those without spin. The bare film that its change counts from is only metastable, 0.14 J/m² over one that has left the phase, in r²SCAN+rVV10. Some of its molecules are on no cation, and its levels depend on how those are turned, so they aren't compared.", "r²SCAN+rVV10": 104.0}]}]}